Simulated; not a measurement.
{"series": "Rh clusters on Si(100)-(2×1), with one OH and one H on each dimer, and every OH on the same side of the row", "what_changes": "the number of atoms", "about": "These values are gathered from the members' own records, and the series may have further members that aren't given here. A pair of members is compared in the methods that have both. The methods disagree on it if two put it in opposite orders, each by more than any stated margin, and it's otherwise too close to tell if one is within that margin. Signs are counted likewise. A percentage is null where the mean size is within the margin. Agreement between methods doesn't show that they're right.", "quantities": [{"quantity": "energy per atom over the bulk metal, in eV", "methods_and_checks": ["Slab DFT in our DFT code, on the lowest flat and heaped clusters that a search with learned potentials and DFT found. Each semilocal method relaxed those, and any hybrid's or VASP's values are single points. A positive binding is a gain. One that breaks or much stretches a bond of the slab counts as reacted, and is used only where no other was found, or where most clusters react. A cluster is heaped if an atom sits on top of others, or stands over 1.2 Å above one and clearly further from the slab, so an upright one counts. Any other is called flat, and can be tilted, puckered or even three-dimensional. Either may be a saddle. This method missed our own marks against measurements. In r²SCAN+rVV10, dimers' binding on metals had a median error of 47% (0.09 eV; always guessing the measured median gives 34%), too strong in 6 of 14, with the right sign in 10 of 11 changes over 0.1 eV. Lone atoms' binding, nearly all on metals, had a median error of 26% (0.53 eV; always guessing the measured median gives 15%), too strong in 21 of 26, with the right sign in 48 of 62 changes over 0.1 eV. Whether the flat cluster of six is the lower gave the observed wetting in 50 of 59 pairs, and wrongly said 'wets' in 9 and 'does not wet' in 0, while guessing that metals alone are wetted gets 50. No nitride, silica or passivated face was among these. The search can miss a form's lowest cluster, and the slab, its mesh or a sheet's cell can be too small. A search of twice the effort from another seed, on 25 random pairs whose surface mostly stays intact, ended over 0.1 eV lower for 8 of 129 structures and as much higher for 1 (by at most 1.2 eV, or 11% of that one's binding against free atoms). It found 6 forms that the first hadn't, and missed 3. With a denser mesh (and a metal one layer thicker) or a wider sheet, the binding per atom of 12 clusters of four against free atoms moved by at most 0.09 eV (2%). Heaped less flat moved by at most 0.11 eV (10% of its mean size), but for one case whose new search missed the lowest heap, by 2.0 eV."], "members": [{"member": "2 atoms", "note": "The cluster that the energies use lies wholly beneath the slab's top layer, so they say nothing of how the metal binds to this surface or wets it. The surface reacts, and a lower structure may well have been missed.", "r²SCAN+rVV10": 0.66, "PBEsol": 0.42, "rev-vdW-DF2": 0.71}, {"member": "3 atoms", "note": "The cluster that the energies use lies wholly beneath the slab's top layer, so they say nothing of how the metal binds to this surface or wets it. The surface reacts, and a lower structure may well have been missed.", "r²SCAN+rVV10": 0.16, "PBEsol": -0.07, "rev-vdW-DF2": 0.2}], "agreement": {"margin": 0.04, "all methods": {"on_each_member's_sign": {"agree": 1, "disagree": 1}, "on_each_pair's_order": {"agree": 1, "disagree": 0}}, "PBEsol against r²SCAN+rVV10": {"on_each_member's_sign": {"agree": 1, "disagree": 1}, "on_each_pair's_order": {"agree": 1, "disagree": 0}, "mean_difference": -0.235, "mean_absolute_difference_as_percent_of_the_mean_size": 57.3, "mean_absolute_difference_in_changes_between_members_as_percent_of_their_mean_size": 2.0}, "rev-vdW-DF2 against r²SCAN+rVV10": {"on_each_member's_sign": {"agree": 2, "disagree": 0}, "on_each_pair's_order": {"agree": 1, "disagree": 0}, "mean_difference": 0.045, "mean_absolute_difference_as_percent_of_the_mean_size": 11.0, "mean_absolute_difference_in_changes_between_members_as_percent_of_their_mean_size": 2.0}}}]}